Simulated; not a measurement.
{"material": "C2/m Ni₃Sn₄(001) on Fm-3m BaO(100)", "family": "metals on semiconductors and insulators", "design": {"substrate": "BaO", "film": "Ni3Sn4", "fit": 1}, "method": "One abrupt interface between two stoichiometric slabs in vacuum, at 0 K, with the film strained to the substrate. Indices are on the axes of each space group's standard setting. Each crystal was relaxed beforehand in r²SCAN+rVV10 in VASP. The learned potential PET-MAD ranked its faces and endings, and with D3 chose the arrangement, and but for magnetic metals and some other magnets set the film's thinning and inner displacements and each slab's far face, which DFT holds as they are. r²SCAN+rVV10 in our DFT code (PAW, 480 eV, dipole correction) relaxed up to 6 Å on each side of the interface, and the same atoms of each slab alone, for up to three pairs of endings. The values are those of the pair with the highest work of separation less the cost of its two cuts, which is the potential's less what the bare slabs gain in DFT. Band edges are those of the unstrained bulk crystals in HSE06, plus any spin–orbit shift from r²SCAN in VASP, lined up by the atoms' potentials in each slab's middle, and followed to the interface along any field there.", "check_against_measurements": {"summary": "The barriers were compared with published measurements on 249 pairs, whatever face was measured and with a pair's two barriers related by its measured gap, and were 0.45 eV off for electrons and 0.53 for holes (root mean square), with the largest misses on wide gaps. Their differences between two substrates under one metal beat predicting none, though for electrons only narrowly without the gaps of over 5 eV, but those between two metals on one substrate didn't: they were 0.44 eV off against 0.38, though 70% of those measured at 0.2 eV or more had the right sign. The works were compared with those of 62 pairs, mostly from liquid drops on ceramics or glass and then raised by 28% (the median by which the solid metals' calculated surface energies exceed their liquids' measured surface tensions), and were 0.76 J/m² too high on average, most of all on nitrides, SiC and diamond, and their differences were worse than predicting none (1.04 against 0.54 J/m²). The dipole is unchecked. Where two metals' barriers were calculated to differ by 0.65 eV or more, the measured difference was typically a third of that, so a ranking of metals is the calculation's, and may not hold in real contacts. The 25 electron barriers that were calculated at 0.6 eV or less, with 1.5 eV or more for holes, were 0.5 eV too low on average. About a fifth of the library was added after this comparison: most of its magnets, ordered alloys and semimetals, every crystal of over 24 atoms, and those with Pr, Nd or a noble gas. Eleven electron barriers with those metals, seven of them Cr's, were then 0.77 eV off, or 0.43 without Cr on BN, which was 2.2 eV too low. Three more were stopped unfinished.", "properties": {"electron barrier": {"bar": "missed, with an error in a change of substrate of 0.63 eV, against a bar of 0.40 and 1.31 for predicting no change", "least_change_taken_as_resolved": "0.65 eV"}, "hole barrier": {"bar": "missed, with an error in a change of substrate of 0.80 eV, against a bar of 0.40 and 1.71 for predicting no change", "least_change_taken_as_resolved": "0.8 eV"}}, "failed": {"a barrier's change between two metals on one substrate": "an error of 0.44 eV, against a bar of 0.40 and 0.38 for predicting no change", "work of separation": "an error in a change of 1.04 J/m², against a bar of 0.45 and 0.54 for predicting no change"}}, "known_limit": "Against measurements of liquid metals on crystals with a gap, this method's works of separation did worse than predicting no change. They are those of ideal, clean faces, and can be many times the measured ones, above all on diamond, SiC and nitrides. Our DFT code often warns that a k-mesh, which is shifted off Γ, lacks the crystal's symmetry. For 107 bulk crystals with that warning, the HSE06 gaps were within 0.1 eV of VASP's. Its effect on the slabs is untested.", "warnings": ["Nothing tests how far the two crystals would react in time, or whether this interface could be grown. Other faces, endings or oxygen contents can give very different values."], "substrate": {"formula": "BaO", "space_group": "Fm-3m", "lattice_lengths_A": [5.516, 5.516, 5.516], "face": "(100)", "cells_in_the_ending": 1, "outer_planes_before_relaxing": "BaO, BaO at 2.8 Å", "on_the_relaxed_bare_face": "each element's outermost atom lies at a depth of 0.0 Å for Ba and 0.1 Å for O", "hse06_gap_eV": 3.23, "r2scan_rvv10_gap_without_spin_orbit_coupling_eV": 2.27, "spin_orbit_coupling_included": true, "bare_ionisation_energy_eV": 4.07, "bare_electron_affinity_eV": 0.84}, "film": {"formula": "Ni3Sn4", "space_group": "C2/m", "lattice_lengths_A": [12.135, 4.041, 5.201], "face": "(001)", "cells_in_the_ending": 1, "outer_planes_before_relaxing": "NiSn, Sn at 0.7 Å, Ni at 1.7 Å, Sn at 2.6 Å", "on_the_relaxed_bare_face": "each element's outermost atom lies at a depth of 0.0 Å for Sn and 0.1 Å for Ni", "note": "The lattice lengths are the unstrained crystal's, and the bare levels the strained film's.", "bare_work_function_eV": 4.42}, "fit": "3 cells of Ni₃Sn₄(001) on 5 of BaO(100), with [130] along [01-3], in 76.1 Å² and 133 atoms; the film is strained by +1.8% and +1.7% in the plane and −1.2% along its normal", "values": {"electron_barrier_eV": 0.79, "hole_barrier_eV": 2.44, "work_of_separation_J_per_m2": 0.78, "shortest_distance_across_A": 2.14, "interface_dipole_eV": 2.79}, "standard_errors": {}, "definitions": {"electron_barrier_eV": "The substrate's conduction edge less the Fermi level.", "hole_barrier_eV": "The Fermi level less the substrate's valence edge.", "work_of_separation_J_per_m2": "The energy to part the interface into two relaxed slabs, with the film still strained.", "shortest_distance_across_A": "The shortest distance between an atom of the substrate and one of the film.", "interface_dipole_eV": "How far joining raises the film's levels against the substrate's, from where a common vacuum level puts them."}, "search": ["the learned potential PET-MAD, with D3's dispersion, relaxed 32 placings, and has a work of separation of 0.85 J/m² for this one", "BaO ends, before relaxing and in one cell of its face, in BaO, BaO at 2.8 Å", "Ni₃Sn₄ ends, before relaxing and in one cell of its face, in NiSn, Sn at 0.7 Å, Ni at 1.7 Å, Sn at 2.6 Å"], "other_endings": [], "bonding": "shortest distance across 2.14 Å (Sn–O, the film's atom first); contacts within 1.17 times their covalent radii and 0.7 Å of both atoms' shortest: Sn–O 2.6 per nm² at 2.14–2.16 Å, Ni–Ba 5.3 per nm² at 3.01–3.86 Å, Sn–Ba 6.6 per nm² at 3.51–3.99 Å", "structure": {"cell_A": [[3.901, 7.801, 0.0], [-7.801, 3.901, 0.0], [0.0, 0.0, 46.08]], "symbols": "Ba O Ba O Ba O Ba O Ba O Ba O Ba O Ba O Ba O Ba O Ba O Ba O Ba O Ba O Ba O Ba O Ba O Ba O Ba O Ba O Ba O Ba O Ba O Ba O Ba O Ba O Ba O Ba O Ba O Ba O Ba O Ba O Ba O Ba O Ba O Ni Sn Sn Ni Sn Sn Ni Ni Sn Sn Ni Sn Sn Ni Ni Sn Sn Ni Sn Sn Ni Ni Sn Sn Ni Sn Sn Ni Ni Sn Sn Ni Sn Sn Ni Ni Sn Sn Ni Sn Sn Ni Ni Sn Sn Ni Sn Sn Ni Ni Sn Sn Ni Sn Sn Ni Ni Sn Sn Ni Sn Sn Ni", "substrate_atoms": 70, "positions_from_the_learned_potential_A": [[-3.9, 7.8, 6.86], [-1.96, 5.84, 7.0], [-1.95, 5.85, 9.59], [-3.91, 7.81, 9.53], [-3.9, 7.8, 12.37], [-1.95, 5.85, 12.37], [-1.95, 5.85, 15.13], [-3.9, 7.8, 15.13], [-3.9, 7.8, 17.89], [-1.95, 5.85, 17.89], [-1.95, 5.84, 20.63], [-3.84, 7.76, 20.68], [-4.09, 3.89, 23.48], [-2.04, 5.98, 24.03], [-3.9, 11.7, 6.86], [-1.96, 9.74, 7.0], [-1.95, 9.76, 9.59], [-0.01, 0.0, 9.53], [-3.9, 11.7, 12.37], [-1.95, 9.75, 12.37], [-1.95, 9.75, 15.13], [-3.9, 11.7, 15.13], [-3.9, 11.7, 17.89], [-1.95, 9.75, 17.89], [-1.93, 9.74, 20.62], [-0.04, 0.05, 20.68], [-3.92, 7.88, 23.37], [-1.92, 9.75, 23.15], [-0.0, 3.9, 6.86], [-5.86, 5.84, 7.0], [-5.85, 5.85, 9.59], [-0.01, 3.9, 9.53], [-0.0, 3.9, 12.37], [-5.85, 5.85, 12.37], [-5.85, 5.85, 15.13], [-0.0, 3.9, 15.13], [-0.0, 3.9, 17.89], [-5.85, 5.85, 17.89], [-5.86, 5.85, 20.63], [-0.09, 3.9, 20.77], [-3.86, 11.64, 23.44], [-5.85, 5.86, 23.14], [-0.0, 7.8, 6.86], [1.95, 5.84, 7.0], [1.95, 5.85, 9.59], [-0.01, 7.81, 9.53], [-0.0, 7.8, 12.37], [1.95, 5.85, 12.37], [1.95, 5.85, 15.13], [-0.0, 7.8, 15.13], [-0.0, 7.8, 17.89], [1.95, 5.85, 17.89], [1.95, 5.87, 20.62], [-0.01, 7.8, 20.74], [0.23, 3.88, 23.56], [1.92, 5.93, 23.13], [-3.9, 3.9, 6.86], [-1.96, 1.94, 7.0], [-1.95, 1.95, 9.59], [-3.91, 3.9, 9.53], [-3.9, 3.9, 12.37], [-1.95, 1.95, 12.37], [-1.95, 1.95, 15.13], [-3.9, 3.9, 15.13], [-3.9, 3.9, 17.89], [-1.95, 1.95, 17.89], [-1.94, 1.95, 20.71], [-3.8, 3.91, 20.76], [-0.02, 7.74, 23.53], [-1.76, 2.0, 23.84], [-3.38, 7.88, 39.16], [2.29, 5.44, 39.22], [0.09, 2.54, 38.79], [-5.48, 7.18, 37.77], [-3.19, 7.95, 36.73], [1.21, 5.08, 36.23], [0.27, 2.6, 36.06], [-0.77, 4.42, 34.44], [-4.36, 9.73, 34.33], [1.38, 2.97, 33.71], [-4.17, 7.6, 32.77], [-0.62, 4.44, 31.84], [2.52, 5.48, 31.22], [-6.27, 6.88, 31.11], [0.5, 4.79, 29.5], [-0.45, 2.34, 29.27], [-5.11, 7.23, 28.85], [-2.83, 7.96, 27.76], [0.75, 4.85, 26.89], [-4.12, 9.74, 26.41], [-4.88, 7.27, 26.4], [3.12, 7.88, 39.16], [-2.91, 1.54, 39.22], [-1.21, 6.44, 38.79], [1.02, 7.18, 37.77], [3.31, 7.95, 36.73], [-0.09, 8.98, 36.23], [-1.03, 6.5, 36.06], [-2.07, 8.33, 34.44], [-1.76, 1.93, 34.33], [0.08, 6.87, 33.71], [2.33, 7.6, 32.77], [-1.92, 8.34, 31.84], [-2.68, 1.58, 31.22], [0.23, 6.88, 31.11], [-0.82, 8.71, 29.49], [-1.72, 6.18, 29.29], [1.36, 7.3, 28.85], [-0.3, 0.28, 27.68], [-0.65, 8.85, 26.87], [-1.73, 1.93, 25.97], [1.52, 7.29, 26.41], [-2.08, 3.98, 39.16], [-4.21, 5.44, 39.22], [-2.51, 10.34, 38.79], [-4.18, 3.28, 37.77], [-1.89, 4.05, 36.73], [-5.29, 5.08, 36.23], [-2.33, 10.4, 36.06], [-7.27, 4.42, 34.44], [-3.06, 5.83, 34.33], [-5.12, 2.97, 33.71], [-2.87, 3.7, 32.77], [-7.12, 4.44, 31.84], [-3.98, 5.48, 31.22], [-4.97, 2.98, 31.11], [-6.03, 4.79, 29.47], [-3.06, 10.14, 29.3], [-3.81, 3.38, 28.87], [-1.54, 4.08, 27.62], [-5.84, 4.9, 26.79], [-2.62, 5.89, 26.07], [-3.71, 3.52, 26.45]], "relaxed_positions_A": [[-3.9, 7.8, 6.86], [-1.96, 5.84, 7.0], [-1.95, 5.85, 9.59], [-3.91, 7.81, 9.53], [-3.9, 7.8, 12.37], [-1.95, 5.85, 12.37], [-1.95, 5.85, 15.13], [-3.9, 7.8, 15.13], [-3.9, 7.8, 17.89], [-1.95, 5.85, 17.89], [-1.94, 5.84, 20.65], [-3.84, 7.76, 20.66], [-4.07, 3.89, 23.49], [-2.07, 5.97, 24.05], [-3.9, 11.7, 6.86], [-1.96, 9.74, 7.0], [-1.95, 9.76, 9.59], [-0.01, 0.0, 9.53], [-3.9, 11.7, 12.37], [-1.95, 9.75, 12.37], [-1.95, 9.75, 15.13], [-3.9, 11.7, 15.13], [-3.9, 11.7, 17.89], [-1.95, 9.75, 17.89], [-1.94, 9.75, 20.61], [-0.04, 0.04, 20.67], [-3.93, 7.89, 23.38], [-1.92, 9.73, 23.12], [-0.0, 3.9, 6.86], [-5.86, 5.84, 7.0], [-5.85, 5.85, 9.59], [-0.01, 3.9, 9.53], [0.0, 3.9, 12.37], [-5.85, 5.85, 12.37], [-5.85, 5.85, 15.13], [0.0, 3.9, 15.13], [0.0, 3.9, 17.89], [-5.85, 5.85, 17.89], [-5.86, 5.85, 20.62], [-0.09, 3.89, 20.75], [-3.85, 11.63, 23.46], [-5.85, 5.85, 23.11], [-0.0, 7.8, 6.86], [1.95, 5.84, 7.0], [1.95, 5.85, 9.59], [-0.01, 7.81, 9.53], [0.0, 7.8, 12.37], [1.95, 5.85, 12.37], [1.95, 5.85, 15.13], [0.0, 7.8, 15.13], [0.0, 7.8, 17.89], [1.95, 5.85, 17.89], [1.95, 5.87, 20.61], [-0.01, 7.8, 20.69], [0.21, 3.88, 23.56], [1.89, 5.93, 23.1], [-3.9, 3.9, 6.86], [-1.96, 1.94, 7.0], [-1.95, 1.95, 9.59], [-3.91, 3.9, 9.53], [-3.9, 3.9, 12.37], [-1.95, 1.95, 12.37], [-1.95, 1.95, 15.13], [-3.9, 3.9, 15.13], [-3.9, 3.9, 17.89], [-1.95, 1.95, 17.89], [-1.94, 1.94, 20.73], [-3.8, 3.91, 20.73], [-0.03, 7.74, 23.54], [-1.74, 1.98, 23.86], [-3.38, 7.89, 39.17], [2.29, 5.45, 39.23], [0.09, 2.54, 38.79], [-5.48, 7.19, 37.77], [-3.19, 7.95, 36.74], [1.21, 5.09, 36.23], [0.27, 2.6, 36.07], [-0.77, 4.43, 34.45], [-4.36, 9.73, 34.34], [1.38, 2.97, 33.72], [-4.17, 7.61, 32.78], [-0.62, 4.44, 31.85], [2.52, 5.48, 31.22], [-6.27, 6.88, 31.12], [0.47, 4.79, 29.49], [-0.48, 2.34, 29.29], [-5.1, 7.24, 28.86], [-2.82, 7.97, 27.76], [0.75, 4.85, 26.89], [-4.14, 9.75, 26.46], [-4.88, 7.3, 26.42], [3.12, 7.89, 39.17], [-2.91, 1.54, 39.23], [-1.21, 6.44, 38.79], [1.02, 7.19, 37.77], [3.31, 7.95, 36.74], [-0.09, 8.99, 36.23], [-1.03, 6.5, 36.07], [-2.07, 8.33, 34.45], [-1.76, 1.93, 34.34], [0.08, 6.87, 33.72], [2.33, 7.61, 32.78], [-1.92, 8.34, 31.85], [-2.68, 1.58, 31.22], [0.23, 6.88, 31.12], [-0.84, 8.7, 29.48], [-1.75, 6.18, 29.3], [1.38, 7.31, 28.86], [-0.3, 0.31, 27.68], [-0.63, 8.85, 26.86], [-1.73, 1.94, 26.01], [1.53, 7.29, 26.43], [-2.08, 3.99, 39.17], [-4.21, 5.45, 39.23], [-2.51, 10.34, 38.79], [-4.18, 3.29, 37.77], [-1.89, 4.05, 36.74], [-5.29, 5.09, 36.23], [-2.33, 10.41, 36.07], [-7.27, 4.43, 34.45], [-3.06, 5.83, 34.34], [-5.12, 2.97, 33.72], [-2.87, 3.71, 32.78], [-7.12, 4.44, 31.85], [-3.98, 5.48, 31.22], [-4.97, 2.98, 31.12], [-6.05, 4.8, 29.45], [-3.08, 10.14, 29.32], [-3.81, 3.39, 28.87], [-1.55, 4.07, 27.63], [-5.83, 4.93, 26.78], [-2.63, 5.89, 26.11], [-3.71, 3.52, 26.45]], "largest_force_eV_per_A": 0.009}, "run_times": ["structure search with the learned potential PET-MAD and D3 (133 atoms): 170 s on 16 vCPUs (AMD EPYC).", "r²SCAN+rVV10 potentials and edges of a bulk crystal in our DFT code (2 atoms): 4 s on 16 vCPUs (AMD EPYC).", "HSE06 band edges of a bulk crystal in our DFT code (2 atoms): 5 s on 16 vCPUs (AMD EPYC).", "r²SCAN+rVV10 relaxation of a slab in our DFT code, 3 runs (63 to 133 atoms): 66 to 379 s each on 16 vCPUs (AMD EPYC).", "r²SCAN+rVV10 single point of a slab in our DFT code, 3 runs (63 to 133 atoms): 152 to 662 s each on 16 vCPUs (Intel Xeon)."]}